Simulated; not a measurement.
{"material": "Fm-3m LaSb(100) on I4₁/amd YPO₄(110)", "family": "metals on semiconductors and insulators", "design": {"substrate": "YPO4", "film": "LaSb", "fit": 1}, "method": "One abrupt interface between two stoichiometric slabs in vacuum, at 0 K, with the film strained to the substrate. Indices are on the axes of each space group's standard setting. Each crystal was relaxed beforehand in r²SCAN+rVV10 in VASP. The learned potential PET-MAD ranked its faces and endings, and with D3 chose the arrangement, and but for magnetic metals and some other magnets set the film's thinning and inner displacements and each slab's far face, which DFT holds as they are. r²SCAN+rVV10 in our DFT code (PAW, 480 eV, dipole correction) relaxed up to 6 Å on each side of the interface, and the same atoms of each slab alone, for up to three pairs of endings. The values are those of the pair with the highest work of separation less the cost of its two cuts, which is the potential's less what the bare slabs gain in DFT. Band edges are those of the unstrained bulk crystals in HSE06, plus any spin–orbit shift from r²SCAN in VASP, lined up by the atoms' potentials in each slab's middle, and followed to the interface along any field there.", "check_against_measurements": {"summary": "The barriers were compared with published measurements on 249 pairs, whatever face was measured and with a pair's two barriers related by its measured gap, and were 0.45 eV off for electrons and 0.53 for holes (root mean square), with the largest misses on wide gaps. Their differences between two substrates under one metal beat predicting none, though for electrons only narrowly without the gaps of over 5 eV, but those between two metals on one substrate didn't: they were 0.44 eV off against 0.38, though 70% of those measured at 0.2 eV or more had the right sign. The works were compared with those of 62 pairs, mostly from liquid drops on ceramics or glass and then raised by 28% (the median by which the solid metals' calculated surface energies exceed their liquids' measured surface tensions), and were 0.76 J/m² too high on average, most of all on nitrides, SiC and diamond, and their differences were worse than predicting none (1.04 against 0.54 J/m²). The dipole is unchecked. Where two metals' barriers were calculated to differ by 0.65 eV or more, the measured difference was typically a third of that, so a ranking of metals is the calculation's, and may not hold in real contacts. The 25 electron barriers that were calculated at 0.6 eV or less, with 1.5 eV or more for holes, were 0.5 eV too low on average. About a fifth of the library was added after this comparison: most of its magnets, ordered alloys and semimetals, every crystal of over 24 atoms, and those with Pr, Nd or a noble gas. Eleven electron barriers with those metals, seven of them Cr's, were then 0.77 eV off, or 0.43 without Cr on BN, which was 2.2 eV too low. Three more were stopped unfinished.", "properties": {"electron barrier": {"bar": "missed, with an error in a change of substrate of 0.63 eV, against a bar of 0.40 and 1.31 for predicting no change", "least_change_taken_as_resolved": "0.65 eV"}, "hole barrier": {"bar": "missed, with an error in a change of substrate of 0.80 eV, against a bar of 0.40 and 1.71 for predicting no change", "least_change_taken_as_resolved": "0.8 eV"}}, "failed": {"a barrier's change between two metals on one substrate": "an error of 0.44 eV, against a bar of 0.40 and 0.38 for predicting no change", "work of separation": "an error in a change of 1.04 J/m², against a bar of 0.45 and 0.54 for predicting no change"}}, "known_limit": "Against measurements of liquid metals on crystals with a gap, this method's works of separation did worse than predicting no change. They are those of ideal, clean faces, and can be many times the measured ones, above all on diamond, SiC and nitrides.", "warnings": ["Nothing tests how far the two crystals would react in time, or whether this interface could be grown. Other faces, endings or oxygen contents can give very different values."], "caution": "Some of these results are doubtful; see the notes after them.", "substrate": {"formula": "YPO4", "space_group": "I4_1/amd", "lattice_lengths_A": [6.861, 6.861, 6.022], "face": "(110)", "cells_in_the_ending": 1, "outer_planes_before_relaxing": "O₂, YP at 0.9 Å, O₂ at 1.7 Å, O₂ at 2.4 Å", "on_the_relaxed_bare_face": "each element's outermost atom lies at a depth of 0.0 Å for O, 0.8 Å for P and 1.0 Å for Y", "hse06_gap_eV": 7.87, "r2scan_rvv10_gap_without_spin_orbit_coupling_eV": 6.61, "spin_orbit_coupling_included": true, "bare_ionisation_energy_eV": 8.97, "bare_electron_affinity_eV": 1.1}, "film": {"formula": "LaSb", "space_group": "Fm-3m", "lattice_lengths_A": [6.539, 6.539, 6.539], "face": "(100)", "cells_in_the_ending": 1, "outer_planes_before_relaxing": "LaSb, LaSb at 3.3 Å", "on_the_relaxed_bare_face": "each element's outermost atom lies at a depth of 0.0 Å for Sb and 0.1 Å for La", "note": "The lattice lengths are the unstrained crystal's, and the bare levels the strained film's.", "bare_work_function_eV": 3.86}, "fit": "4 cells of LaSb(100) on 3 of YPO₄(110), with [01-1] along [1-10], in 87.6 Å² and 176 atoms; the film is strained by +4.9% and −2.3% in the plane and −0.1% along its normal", "values": {"electron_barrier_eV": 2.48, "hole_barrier_eV": 5.39, "work_of_separation_J_per_m2": 0.54, "shortest_distance_across_A": 2.58, "interface_dipole_eV": 0.28}, "standard_errors": {}, "definitions": {"electron_barrier_eV": "The substrate's conduction edge less the Fermi level.", "hole_barrier_eV": "The Fermi level less the substrate's valence edge.", "work_of_separation_J_per_m2": "The energy to part the interface into two relaxed slabs, with the film still strained.", "shortest_distance_across_A": "The shortest distance between an atom of the substrate and one of the film.", "interface_dipole_eV": "How far joining raises the film's levels against the substrate's, from where a common vacuum level puts them."}, "search": ["the learned potential PET-MAD, with D3's dispersion, relaxed 32 placings, and has a work of separation of 0.63 J/m² for this one", "YPO₄ ends, before relaxing and in one cell of its face, in O₂, YP at 0.9 Å, O₂ at 1.7 Å, O₂ at 2.4 Å", "LaSb ends, before relaxing and in one cell of its face, in LaSb, LaSb at 3.3 Å"], "other_endings": [], "bonding": "shortest distance across 2.58 Å (La–O, the film's atom first); contacts within 1.17 times their covalent radii and 0.7 Å of both atoms' shortest: La–O 4.6 per nm² at 2.58–2.78 Å, La–P 1.1 per nm² at 3.31 Å, La–Y 1.1 per nm² at 3.77 Å", "structure": {"cell_A": [[-8.244, 5.117, 0.0], [-0.641, -10.233, 0.0], [0.0, 0.0, 44.8]], "symbols": "O O Y P O O O O Y P O O O O Y P O O O O Y P O O O O Y P O O O O Y P O O O O Y P O O O O Y P O O O O Y P O O O O Y P O O O O Y P O O O O Y P O O O O Y P O O O O Y P O O O O Y P O O O O Y P O O O O Y P O O O O Y P O O O O Y P O O O O Y P O O O O Y P O O O O Y P O O O O Y P O O O O Y P O O La Sb La Sb La Sb La Sb La Sb La Sb La Sb La Sb La Sb La Sb La Sb La Sb La Sb La Sb La Sb La Sb", "substrate_atoms": 144, "positions_from_the_learned_potential_A": [[-6.92, 1.25, 6.83], [-4.49, -1.26, 6.82], [-0.32, -5.12, 7.83], [-4.44, -2.56, 7.63], [-8.25, 2.28, 8.52], [-3.17, -2.28, 8.53], [-1.94, -4.77, 9.34], [-1.25, -0.34, 9.35], [-1.59, -2.56, 10.16], [-3.18, -5.12, 10.19], [-3.38, -3.85, 11.04], [-8.04, 3.85, 11.03], [-2.64, -1.26, 11.75], [-0.53, -3.86, 11.75], [-4.44, -2.56, 12.61], [-0.32, -5.12, 12.61], [-4.08, -0.36, 13.46], [-7.34, 0.36, 13.46], [-0.36, -2.19, 14.18], [-2.82, -2.92, 14.18], [-3.18, -5.12, 15.04], [-1.59, -2.56, 15.04], [-1.81, -1.3, 15.89], [-1.37, -3.82, 15.89], [-6.76, 1.3, 16.61], [-4.66, -1.3, 16.61], [-0.32, -5.12, 17.46], [-4.44, -2.56, 17.46], [-8.2, 2.19, 18.31], [-3.22, -2.19, 18.31], [-1.95, -4.75, 19.04], [-1.23, -0.36, 19.04], [-1.59, -2.56, 19.89], [-3.18, -5.12, 19.89], [-3.39, -3.86, 20.76], [-8.03, 3.86, 20.76], [-2.63, -1.27, 21.48], [-0.57, -3.84, 21.5], [-4.43, -2.59, 22.29], [-0.35, -5.1, 22.32], [-4.06, -0.38, 23.17], [-7.34, 0.38, 23.14], [-0.32, -2.19, 23.9], [-2.82, -2.9, 23.9], [-3.14, -5.09, 24.77], [-1.58, -2.54, 24.74], [-1.73, -1.29, 25.63], [-1.42, -3.76, 25.65], [-1.85, -8.98, 6.83], [-7.03, 3.86, 6.82], [-2.86, -0.0, 7.83], [-6.98, 2.56, 7.63], [-3.19, -7.95, 8.52], [-5.71, 2.84, 8.53], [-4.47, 0.35, 9.34], [-4.42, -5.46, 9.35], [-4.76, -7.67, 10.16], [-5.71, 0.0, 10.19], [-5.92, 1.26, 11.04], [-2.97, -6.38, 11.03], [-5.82, -6.38, 11.75], [-3.07, 1.26, 11.75], [-6.98, 2.56, 12.61], [-2.85, 0.0, 12.61], [-7.26, -5.48, 13.46], [-1.63, 0.36, 13.46], [-3.54, -7.31, 14.18], [-5.35, 2.19, 14.18], [-5.71, 0.0, 15.04], [-4.76, -7.67, 15.04], [-4.98, -6.41, 15.89], [-3.9, 1.3, 15.89], [-1.69, -8.94, 16.61], [-7.2, 3.82, 16.61], [-2.85, 0.0, 17.46], [-6.98, 2.56, 17.46], [-3.14, -8.04, 18.31], [-5.75, 2.92, 18.31], [-4.48, 0.36, 19.04], [-4.4, -5.48, 19.04], [-4.12, 2.56, 19.89], [-5.71, 0.0, 19.89], [-5.92, 1.26, 20.76], [-2.97, -6.37, 20.77], [-5.82, -6.38, 21.52], [-3.06, 1.26, 21.5], [-6.97, 2.59, 22.3], [-2.82, -0.01, 22.32], [-7.25, -5.44, 23.24], [-1.59, 0.33, 23.18], [-3.48, -7.47, 24.08], [-5.37, 2.32, 24.0], [-5.72, -0.03, 24.54], [-4.13, 2.51, 24.93], [-4.71, -6.46, 25.83], [-4.24, 1.2, 25.76], [-4.38, -3.87, 6.83], [-1.96, -6.38, 6.82], [-6.03, -5.12, 7.83], [-1.91, -7.68, 7.63], [-5.72, -2.84, 8.52], [-0.64, -7.4, 8.53], [-7.65, -4.77, 9.34], [-6.96, -0.34, 9.35], [-7.3, -2.56, 10.16], [-0.64, -10.23, 10.19], [-0.85, -8.97, 11.04], [-5.5, -1.26, 11.03], [-8.35, -1.26, 11.75], [-6.24, -3.86, 11.75], [-1.91, -7.67, 12.61], [-6.03, -5.12, 12.61], [-1.55, -5.48, 13.46], [-4.8, -4.75, 13.46], [-6.07, -2.19, 14.18], [-8.53, -2.92, 14.18], [-0.64, -10.23, 15.04], [-7.3, -2.56, 15.04], [-7.52, -1.3, 15.89], [-7.08, -3.82, 15.89], [-4.22, -3.82, 16.61], [-2.13, -6.41, 16.61], [-6.03, -5.12, 17.46], [-1.91, -7.67, 17.46], [-5.67, -2.92, 18.31], [-0.68, -7.31, 18.31], [-7.66, -4.75, 19.04], [-6.94, -0.36, 19.04], [-7.3, -2.56, 19.89], [-0.64, -10.23, 19.89], [-0.85, -8.98, 20.76], [-5.5, -1.25, 20.77], [-8.38, -1.25, 21.48], [-6.22, -3.86, 21.52], [-1.92, -7.68, 22.33], [-6.01, -5.12, 22.38], [-1.56, -5.47, 23.21], [-4.77, -4.8, 23.23], [-6.03, -2.32, 23.98], [-8.55, -2.86, 23.93], [-0.64, -10.23, 24.76], [-7.33, -2.5, 24.83], [-7.39, -1.16, 25.57], [-7.36, -3.71, 25.79], [-6.51, 3.4, 37.81], [-3.9, -6.19, 37.98], [-3.9, -6.19, 34.71], [-6.52, 3.4, 34.67], [-6.56, 3.42, 31.38], [-3.96, -6.19, 31.5], [-3.99, -6.27, 28.29], [-6.66, 3.41, 28.09], [-2.39, 0.84, 37.81], [-8.02, -3.63, 37.98], [-8.02, -3.64, 34.71], [-2.4, 0.84, 34.67], [-2.34, 0.83, 31.43], [-7.98, -3.62, 31.5], [-7.96, -3.54, 28.23], [-2.21, 0.89, 28.28], [-0.65, -5.55, 37.81], [-5.64, 0.21, 37.98], [-5.64, 0.2, 34.71], [-0.66, -5.55, 34.67], [-0.67, -5.54, 31.42], [-5.63, 0.22, 31.43], [-5.53, 0.27, 28.3], [-0.84, -5.61, 28.3], [-4.77, -2.99, 37.81], [-1.52, -2.35, 37.98], [-1.52, -2.36, 34.71], [-4.78, -2.99, 34.67], [-4.74, -3.0, 31.36], [-1.54, -2.35, 31.45], [-1.53, -2.39, 27.95], [-4.69, -2.96, 27.95]], "relaxed_positions_A": [[-6.92, 1.25, 6.83], [-4.49, -1.26, 6.82], [-0.32, -5.12, 7.83], [-4.44, -2.56, 7.63], [-8.25, 2.28, 8.52], [-3.17, -2.28, 8.53], [-1.94, -4.77, 9.34], [-1.25, -0.34, 9.35], [-1.59, -2.56, 10.16], [-3.18, -5.12, 10.19], [-3.38, -3.85, 11.04], [-8.04, 3.85, 11.03], [-2.64, -1.26, 11.75], [-0.53, -3.86, 11.75], [-4.44, -2.56, 12.61], [-0.32, -5.12, 12.61], [-4.08, -0.36, 13.46], [-7.34, 0.36, 13.46], [-0.36, -2.19, 14.18], [-2.82, -2.92, 14.18], [-3.18, -5.12, 15.04], [-1.59, -2.56, 15.04], [-1.81, -1.3, 15.89], [-1.37, -3.82, 15.89], [-6.76, 1.3, 16.61], [-4.66, -1.3, 16.61], [-0.32, -5.12, 17.46], [-4.44, -2.56, 17.46], [-8.2, 2.19, 18.31], [-3.22, -2.19, 18.31], [-1.95, -4.75, 19.04], [-1.23, -0.36, 19.04], [-1.59, -2.56, 19.89], [-3.18, -5.12, 19.89], [-3.39, -3.85, 20.74], [-8.02, 3.85, 20.74], [-2.63, -1.27, 21.45], [-0.56, -3.84, 21.46], [-4.44, -2.58, 22.32], [-0.33, -5.11, 22.3], [-4.09, -0.38, 23.13], [-7.32, 0.38, 23.11], [-0.34, -2.18, 23.88], [-2.83, -2.91, 23.87], [-3.12, -5.11, 24.77], [-1.58, -2.54, 24.73], [-1.74, -1.3, 25.62], [-1.42, -3.78, 25.62], [-1.85, -8.98, 6.83], [-7.03, 3.86, 6.82], [-2.86, -0.0, 7.83], [-6.98, 2.56, 7.63], [-3.19, -7.95, 8.52], [-5.71, 2.84, 8.53], [-4.47, 0.35, 9.34], [-4.42, -5.46, 9.35], [-4.76, -7.67, 10.16], [-5.71, 0.0, 10.19], [-5.92, 1.26, 11.04], [-2.97, -6.38, 11.03], [-5.82, -6.38, 11.75], [-3.07, 1.26, 11.75], [-6.98, 2.56, 12.61], [-2.85, 0.0, 12.61], [-7.26, -5.48, 13.46], [-1.63, 0.36, 13.46], [-3.54, -7.31, 14.18], [-5.35, 2.19, 14.18], [-5.71, 0.0, 15.04], [-4.76, -7.67, 15.04], [-4.98, -6.41, 15.89], [-3.9, 1.3, 15.89], [-1.69, -8.94, 16.61], [-7.2, 3.82, 16.61], [-2.85, 0.0, 17.46], [-6.98, 2.56, 17.46], [-3.14, -8.04, 18.31], [-5.75, 2.92, 18.31], [-4.48, 0.36, 19.04], [-4.4, -5.48, 19.04], [-4.12, 2.56, 19.89], [-5.71, 0.0, 19.89], [-5.92, 1.27, 20.74], [-2.96, -6.38, 20.75], [-5.82, -6.38, 21.49], [-3.06, 1.26, 21.46], [-6.97, 2.59, 22.32], [-2.84, -0.01, 22.3], [-7.26, -5.45, 23.22], [-1.61, 0.34, 23.17], [-3.48, -7.43, 23.99], [-5.37, 2.33, 23.97], [-5.72, -0.01, 24.59], [-4.1, 2.51, 24.87], [-4.69, -6.47, 25.79], [-4.14, 1.19, 25.65], [-4.38, -3.87, 6.83], [-1.96, -6.38, 6.82], [-6.03, -5.12, 7.83], [-1.91, -7.68, 7.63], [-5.72, -2.84, 8.52], [-0.64, -7.4, 8.53], [-7.65, -4.77, 9.34], [-6.96, -0.34, 9.35], [-7.3, -2.56, 10.16], [-0.64, -10.23, 10.19], [-0.85, -8.97, 11.04], [-5.5, -1.26, 11.03], [-8.35, -1.26, 11.75], [-6.24, -3.86, 11.75], [-1.91, -7.67, 12.61], [-6.03, -5.12, 12.61], [-1.55, -5.48, 13.46], [-4.8, -4.75, 13.46], [-6.07, -2.19, 14.18], [-8.53, -2.92, 14.18], [-0.64, -10.23, 15.04], [-7.3, -2.56, 15.04], [-7.52, -1.3, 15.89], [-7.08, -3.82, 15.89], [-4.22, -3.82, 16.61], [-2.13, -6.41, 16.61], [-6.03, -5.12, 17.46], [-1.91, -7.67, 17.46], [-5.67, -2.92, 18.31], [-0.68, -7.31, 18.31], [-7.66, -4.75, 19.04], [-6.94, -0.36, 19.04], [-7.3, -2.56, 19.89], [-0.64, -10.23, 19.89], [-0.86, -8.97, 20.74], [-5.5, -1.26, 20.74], [-8.37, -1.25, 21.45], [-6.23, -3.86, 21.49], [-1.92, -7.68, 22.34], [-6.02, -5.12, 22.36], [-1.55, -5.47, 23.18], [-4.77, -4.79, 23.2], [-6.04, -2.32, 23.95], [-8.56, -2.88, 23.9], [-0.67, -10.23, 24.79], [-7.34, -2.5, 24.8], [-7.42, -1.15, 25.51], [-7.36, -3.71, 25.77], [-6.51, 3.39, 37.82], [-3.9, -6.2, 37.99], [-3.89, -6.2, 34.72], [-6.51, 3.39, 34.67], [-6.56, 3.41, 31.4], [-3.95, -6.21, 31.49], [-3.98, -6.28, 28.31], [-6.63, 3.36, 28.04], [-2.38, 0.84, 37.82], [-8.02, -3.64, 37.99], [-8.02, -3.64, 34.72], [-2.39, 0.83, 34.67], [-2.34, 0.81, 31.44], [-7.97, -3.64, 31.49], [-7.96, -3.57, 28.27], [-2.21, 0.86, 28.24], [-0.64, -5.56, 37.82], [-5.64, 0.2, 37.99], [-5.63, 0.19, 34.72], [-0.65, -5.56, 34.67], [-0.68, -5.55, 31.45], [-5.63, 0.2, 31.44], [-5.59, 0.22, 28.35], [-0.81, -5.62, 28.28], [-4.77, -3.0, 37.82], [-1.52, -2.36, 37.99], [-1.51, -2.36, 34.72], [-4.77, -3.0, 34.67], [-4.73, -3.02, 31.4], [-1.53, -2.37, 31.43], [-1.53, -2.41, 28.04], [-4.71, -2.97, 27.97]], "largest_force_eV_per_A": 0.035}, "notes_on_the_results": {"warnings": ["LaSb has few states at its Fermi level, which its faces, strain or doping can therefore move, and it's calculated without spin–orbit coupling."]}, "run_times": ["structure search with the learned potential PET-MAD and D3 (176 atoms): 610 s on 16 vCPUs (AMD EPYC).", "r²SCAN+rVV10 potentials and edges of a bulk crystal in our DFT code (12 atoms): 15 s on 16 vCPUs (Intel Xeon).", "HSE06 band edges of a bulk crystal in our DFT code (12 atoms): 9 s on 16 vCPUs (AMD EPYC).", "r²SCAN+rVV10 relaxation of a slab in our DFT code, 3 runs (32 to 176 atoms): 20 to 619 s each on 16 vCPUs (AMD EPYC, Intel Xeon).", "r²SCAN+rVV10 single point of a slab in our DFT code, 2 runs (144 to 176 atoms): 223 to 542 s each on 60 vCPUs (Intel Xeon).", "r²SCAN+rVV10 single point of a slab in our DFT code (32 atoms): 57 s on 16 vCPUs (AMD EPYC)."]}